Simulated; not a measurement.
{"film": "amorphous In–Ga–Zn oxide (In:Ga:Zn = 2:3:1)", "defect": "an added H₂ molecule", "series": "H₂ molecules in amorphous In–Ga–Zn oxide (In:Ga:Zn = 2:3:1), from site to site", "method": "Plane-wave PAW DFT in our DFT code, at the one k-point (¼, ¼, ¼) and at the film's own fixed lattice. r²SCAN found the structures, with the middle of a smooth cutoff at 330 eV in the searches and then at 540 eV. HSE06, DD-PBE0 and HISS are single points at those structures, at 510 eV. DD-PBE0 has 1/ε∞ = 0.282 of exact exchange, by the film's calculated ε∞, and HISS is a double range-separated hybrid. An even number of electrons was relaxed without spin, and then tested for a lower magnetic state in r²SCAN, but in the hybrids only at saddles with a narrow gap. \"HSE06, relaxed\" is no single point, but has each structure converged again in HSE06. At each charge DFT relaxed starting structures about the site, and for a full shell that stayed there a learned potential proposed more. The lowest form at the site was taken, which needn't be the lowest in the cell. Where hops were searched, it then settled, step by step, into any lower minimum that it reaches with its electrons kept, either over less than 0.2 eV or, if that minimum is no hop away, by a way no higher than its lowest hop. Values are for the settled form unless they say otherwise. Only intact H₂ was searched, and a split pair may lie lower. Its turning is treated as a harmonic vibration, which is crude in a wide void. A hop moves an O or H by over 1.5 Å to another site, or changes what an H is bonded to. It keeps any trapped electrons at every minimum and saddle on its way, and in r²SCAN has a barrier back of at least 0.15 eV. Its barrier is r²SCAN's highest saddle over the start, with no zero-point energy or correction for images. Where it has several, those within 0.1 eV of that one were tested too, and some lower ones, as where its prefactor is large. Its rate adds the waiting time over any of them that lengthens the wait by a quarter or more in some method. An untested one may still be the slowest. A rate is along that one way, and counts no time in any minimum but the start. A hop's end may fall further. A single hop may be undone, so these aren't the activation energies of diffusion. Climbing-image nudged elastic bands (NEBs) ran towards the likeliest neighbouring minima. A saddle was sought at each hump, and any that converged was relaxed down both sides, until saddles, or NEBs with no hump, joined the two ends, or a few rounds had run. The lowest hops found are given, with each sort of end in turn. Rates are from harmonic transition-state theory with quantum modes and no thermal expansion, times Skodje and Truhlar's tunnelling factor for a parabolic barrier. A prefactor is one saddle's rate divided by exp(−barrier/kT), so it includes the zero-point energy, which the barrier leaves out. Every method's rate has r²SCAN's prefactor, in which any other mode within 15 cm⁻¹ of zero counts as 15. The modes are the whole cell's, at the lower cutoff. Structures and charges are r²SCAN's. In, Ga and Zn count as bonded to O within 2.65, 2.35 and 2.5 Å, and to H within 2.45, 2.2 and 2.25. A bond to O is broken or made if it passes that by 0.15 Å on both sides. Coordinates are in Å from the O, the vacant site, the H or the middle of two H.", "film's_making": "The film is modelled by 8 cubic, periodic and stoichiometric cells of 174 atoms, with no surface and no hydrogen of their own. A learned potential cooled each from a melt, at 10 K/ps from 1,900 to 700 K, at no pressure. r²SCAN relaxed the cells to zero pressure, though a cube keeps a shear stress of about 1 GPa, and aged them: it put a vacancy (neutral, and +2) or a proton at each O, or a hydride beside each metal atom, relaxed, undid that and relaxed again, and kept any form that was over 0.04 eV lower with no O–O or metal–metal bond. A wider search can still find lower ones. A sputtered or ALD film isn't made so, and its structure may differ.", "known_errors": "At 34 sites r²SCAN's search was repeated with twice the effort and another seed. Of their 50 lowest barriers, 37 stayed within 0.05 eV. The rest moved by a median of 24%, and three several-fold, mostly as the defect began in another form. At the full cutoff and with opposite finite differences, 12 hops' r²SCAN prefactors moved by 0.08 of a decade (root mean square; 20%), but the harmonic approximation itself wasn't tested. Converged again in cells eight times as large, in r²SCAN at the lower cutoff, 61 barriers moved by 0.10 eV (root mean square; 12% of their mean), and most where the defect rearranges the film widely. Nine more had saddles whose filled level lay over r²SCAN's conduction edge or within 0.3 eV of it, and at least four of those ionised. Even with their electrons kept at the defect, the nine fell by 25% on average (17% in HSE06 at those structures), and two by over 75%. At the same structures, 31 r²SCAN barriers differed in VASP by 0.05 eV (root mean square; 6%). Against the RPA at the same structures, 36 barriers of defects with H were on average 12% lower in r²SCAN, and 7 to 8% in HSE06 and DD-PBE0, while HISS's scattered by 12%. For 24 of bare vacancies, the root mean square difference was 5% in HSE06 and DD-PBE0, 10% in r²SCAN and 14% in HISS.", "lab_check": "We found no measured barrier or rate that is known to be this defect's, so these values are unchecked. Models of films' anneals and transistors' drift that were built on like calculations have missed their tests against measurements.", "cell": {"atoms": "In24 Ga36 Zn12 O102", "side_Å": 12.98, "film's_density_g/cm³": 5.81}, "site": "cell 2, site 138, an O that was chosen beside its cell's widest void", "charges": [{"charge": "0", "start": {"hydrogen_is": "H₂", "hydrogen": [{"nearest_O_Å": 2.115, "other_H_Å": 0.749, "Bader_charge_e": 0.05}, {"nearest_O_Å": 2.407, "other_H_Å": 0.749, "Bader_charge_e": -0.07}]}, "search": "33 relaxations at neighbouring places, 29 NEBs and 25 saddles", "hops": [{"hop": "from H₂ to one H on metal and a hydroxyl", "saddles_on_the_way": 1, "H_moves_Å": [0.88, 0.71], "film's_change": {"furthest_move": "Ga by 0.64 Å", "move_over_0.5_Å": "1 Ga", "bonds_broken": "1 Ga–O", "bonds_made": "1 Ga–O"}, "saddle": {"its_unstable_mode_moves_most": "H", "hydrogen": [{"nearest_O_Å": 1.285, "next_O_Å": 2.62, "between_those_O_Å": 3.22, "nearest_O's_metals": "Ga at 1.95 Å (4 O), In at 2.13 Å (5 O), In at 2.23 Å (6 O)", "other_H_Å": 0.957, "Bader_charge_e": 0.41}, {"nearest_O_Å": 2.241, "its_metals": "In at 1.98 Å (5 O)", "other_H_Å": 0.957, "Bader_charge_e": -0.39}], "atoms_within_3.5_Å_of_the_moving_H_xyz": "H 0.00 0.00 0.00; H 0.03 -0.87 -0.40; O -0.07 1.19 0.47; O 1.09 -1.46 1.88; In 0.06 -2.66 0.45; Ga 1.67 2.04 0.74; In -1.57 1.07 1.97; O -2.65 -0.33 0.73; In -0.25 2.40 -1.39; O 1.49 1.19 -2.20; O 2.86 0.79 0.17; Ga 2.73 -0.70 1.39; O -2.23 1.65 -1.55; O 1.07 -1.60 -2.85; Ga -3.35 0.50 -0.72", "imaginary_wavenumber_cm⁻¹": 731}, "end": {"hydrogen_is": "one H on metal and a hydroxyl", "hydrogen": [{"nearest_O_Å": 0.989, "next_O_Å": 2.62, "between_those_O_Å": 3.18, "nearest_O's_metals": "In at 2.11 Å (5 O), In at 2.17 Å (6 O)", "other_H_Å": 1.535, "Bader_charge_e": 0.58}, {"nearest_O_Å": 2.516, "its_metals": "In at 1.80 Å (5 O)", "other_H_Å": 1.535, "Bader_charge_e": -0.43}]}, "end_over_the_start_eV": {"r²SCAN": 0.03, "HSE06": -0.03, "DD-PBE0": -0.01, "HISS": 0.12, "HSE06, relaxed": -0.03}, "barrier_eV": {"r²SCAN": 0.38, "HSE06": 0.45, "DD-PBE0": 0.49, "HISS": 0.65, "HSE06, relaxed": 0.45}, "barrier's_range_across_methods": {"eV": 0.26, "percent_of_their_mean": 54}, "zero-point_change_eV": -0.07, "rates": {"100 °C": {"prefactor_THz": 47.0, "log10_of_the_rate_per_second": {"r²SCAN": 8.5, "HSE06": 7.6, "DD-PBE0": 7.1, "HISS": 4.9, "HSE06, relaxed": 7.7}, "range_in_decades": 3.5, "H's_rate_over_D's": 2.7}, "250 °C": {"prefactor_THz": 18.0, "log10_of_the_rate_per_second": {"r²SCAN": 9.6, "HSE06": 9.0, "DD-PBE0": 8.6, "HISS": 7.0, "HSE06, relaxed": 9.0}, "range_in_decades": 2.5, "H's_rate_over_D's": 2.3}, "400 °C": {"prefactor_THz": 11.0, "log10_of_the_rate_per_second": {"r²SCAN": 10.2, "HSE06": 9.7, "DD-PBE0": 9.4, "HISS": 8.2, "HSE06, relaxed": 9.7}, "range_in_decades": 2.0, "H's_rate_over_D's": 2.1}}}, {"hop": "from H₂ to one H on metal and a hydroxyl", "saddles_on_the_way": 1, "H_moves_Å": [1.55, 1.75], "film's_change": {"furthest_move": "Zn by 0.72 Å", "move_over_0.5_Å": "1 Zn", "bonds_broken": "1 Zn–O", "bonds_made": "1 Zn–O"}, "saddle": {"its_unstable_mode_moves_most": "H", "hydrogen": [{"nearest_O_Å": 2.251, "its_metals": "Ga at 2.00 Å (5 O), In at 2.43 Å (5 O)", "other_H_Å": 0.955, "Bader_charge_e": -0.43}, {"nearest_O_Å": 1.299, "next_O_Å": 2.44, "between_those_O_Å": 2.86, "nearest_O's_metals": "Ga at 1.86 Å (4 O), Ga at 1.98 Å (5 O), In at 2.50 Å (6 O)", "other_H_Å": 0.955, "Bader_charge_e": 0.39}], "atoms_within_3.5_Å_of_the_moving_H_xyz": "H 0.00 0.00 0.00; H -0.10 -0.81 0.50; O 0.21 1.02 -0.77; Ga 1.26 -2.00 -0.35; Ga 0.01 0.16 -2.41; O 0.00 -1.63 -1.82; O 1.68 0.98 1.51; Ga 2.14 1.22 -0.37; O 2.49 -0.55 -1.02; O -1.30 1.60 1.86; In -1.57 2.59 0.02; Ga 0.44 2.21 2.07; O 2.04 -1.85 1.42; Ga 1.49 -0.55 2.66; O -0.24 -1.18 3.07; In -1.10 -2.60 1.80; Ga -1.67 -2.48 -1.65; O 0.14 -3.45 0.33", "imaginary_wavenumber_cm⁻¹": 764}, "end": {"hydrogen_is": "one H on metal and a hydroxyl", "hydrogen": [{"nearest_O_Å": 2.454, "its_metals": "Ga at 1.78 Å (5 O), In at 2.15 Å (5 O)", "other_H_Å": 1.554, "Bader_charge_e": -0.51}, {"nearest_O_Å": 0.993, "next_O_Å": 2.42, "between_those_O_Å": 2.71, "nearest_O's_metals": "Ga at 1.90 Å (4 O), Ga at 2.07 Å (5 O), In at 2.60 Å (6 O)", "other_H_Å": 1.554, "Bader_charge_e": 0.58}]}, "end_over_the_start_eV": {"r²SCAN": 0.28, "HSE06": 0.25, "DD-PBE0": 0.26, "HISS": 0.36, "HSE06, relaxed": 0.24}, "barrier_eV": {"r²SCAN": 0.56, "HSE06": 0.63, "DD-PBE0": 0.66, "HISS": 0.8, "HSE06, relaxed": 0.62}, "barrier's_range_across_methods": {"eV": 0.24, "percent_of_their_mean": 37}, "zero-point_change_eV": -0.05, "rates": {"100 °C": {"prefactor_THz": 48.0, "log10_of_the_rate_per_second": {"r²SCAN": 6.1, "HSE06": 5.2, "DD-PBE0": 4.8, "HISS": 2.9, "HSE06, relaxed": 5.3}, "range_in_decades": 3.2, "H's_rate_over_D's": 2.5}, "250 °C": {"prefactor_THz": 22.0, "log10_of_the_rate_per_second": {"r²SCAN": 7.9, "HSE06": 7.3, "DD-PBE0": 7.0, "HISS": 5.6, "HSE06, relaxed": 7.4}, "range_in_decades": 2.3, "H's_rate_over_D's": 2.2}, "400 °C": {"prefactor_THz": 14.0, "log10_of_the_rate_per_second": {"r²SCAN": 8.9, "HSE06": 8.4, "DD-PBE0": 8.2, "HISS": 7.1, "HSE06, relaxed": 8.5}, "range_in_decades": 1.8, "H's_rate_over_D's": 2.0}}}, {"hop": "H₂ moves to another place", "saddles_on_the_way": 1, "H_moves_Å": [3.56, 3.63], "film's_change": {"furthest_move": "O by 0.18 Å"}, "saddle": {"its_unstable_mode_moves_most": "H", "hydrogen": [{"nearest_O_Å": 1.849, "its_metals": "Zn at 2.08 Å (4 O), In at 2.40 Å (5 O)", "other_H_Å": 0.759, "Bader_charge_e": -0.07}, {"nearest_O_Å": 1.723, "its_metals": "In at 2.17 Å (5 O)", "other_H_Å": 0.759, "Bader_charge_e": 0.03}], "atoms_within_3.5_Å_of_the_moving_H_xyz": "H 0.00 0.00 0.00; H -0.11 0.53 -0.53; O 0.79 -1.67 0.13; Zn -0.34 -1.12 1.72; In -2.01 1.30 0.17; Ga 2.30 -0.60 -0.43; O -0.62 2.03 -1.22; O -2.15 -0.36 1.41; Ga 1.23 2.33 -1.05; O 0.57 0.25 2.85; O 2.26 0.90 -1.62; In -0.31 -2.76 -1.29; O 1.53 2.68 0.66; O -3.01 -0.15 -1.09; O 3.11 -0.05 1.09", "imaginary_wavenumber_cm⁻¹": 368}, "end": {"hydrogen_is": "H₂", "hydrogen": [{"nearest_O_Å": 2.159, "its_metals": "In at 2.36 Å (5 O)", "other_H_Å": 0.745, "Bader_charge_e": -0.03}, {"nearest_O_Å": 1.957, "its_metals": "Zn at 2.18 Å (4 O), In at 2.33 Å (5 O)", "other_H_Å": 0.745, "Bader_charge_e": 0.0}]}, "end_over_the_start_eV": {"r²SCAN": 0.88, "HSE06": 0.86, "DD-PBE0": 0.85, "HISS": 0.87, "HSE06, relaxed": 0.85}, "barrier_eV": {"r²SCAN": 1.57, "HSE06": 1.57, "DD-PBE0": 1.58, "HISS": 1.66, "HSE06, relaxed": 1.57}, "barrier's_range_across_methods": {"eV": 0.09, "percent_of_their_mean": 6}, "zero-point_change_eV": 0.02, "rates": {"100 °C": {"prefactor_THz": 3.2, "log10_of_the_rate_per_second": {"r²SCAN": -8.7, "HSE06": -8.7, "DD-PBE0": -8.9, "HISS": -9.9, "HSE06, relaxed": -8.7}, "range_in_decades": 1.2, "H's_rate_over_D's": 1.2}, "250 °C": {"prefactor_THz": 3.6, "log10_of_the_rate_per_second": {"r²SCAN": -2.5, "HSE06": -2.6, "DD-PBE0": -2.7, "HISS": -3.4, "HSE06, relaxed": -2.5}, "range_in_decades": 0.9, "H's_rate_over_D's": 1.3}, "400 °C": {"prefactor_THz": 3.8, "log10_of_the_rate_per_second": {"r²SCAN": 0.8, "HSE06": 0.8, "DD-PBE0": 0.7, "HISS": 0.2, "HSE06, relaxed": 0.8}, "range_in_decades": 0.7, "H's_rate_over_D's": 1.4}}}]}], "note_on_the_runs": "A run of rough relaxations has up to four, with the time of all and the steps of the longest.", "run_times": ["rough r²SCAN relaxations of a search, in our DFT code, 9 runs (176 atoms): 191 to 1,178 s each on 4 vCPUs (AMD EPYC, Intel Xeon).", "rough r²SCAN bands, with their saddles and descents, in our DFT code, 23 runs (176 atoms): 106 to 4,698 s each on 8 vCPUs (AMD EPYC, Intel Xeon).", "rough r²SCAN bands, with their saddles and descents, in our DFT code, 6 runs (176 atoms): 185 to 4,247 s each on 4 vCPUs (AMD EPYC, Intel Xeon).", "r²SCAN saddle search and single point, in our DFT code, 3 runs (176 atoms): 512 to 1,269 s each on 8 vCPUs (Intel Xeon).", "single points in HSE06, DD-PBE0, HISS, with the search for lower states, in our DFT code, 5 runs (176 atoms): 680 to 886 s each on 16 vCPUs (AMD EPYC).", "HSE06 saddle search and single point, in our DFT code, 3 runs (176 atoms): 725 to 1,393 s each on 16 vCPUs (AMD EPYC).", "r²SCAN relaxation and single point, in our DFT code, 3 runs (176 atoms): 395 to 1,080 s each on 8 vCPUs (Intel Xeon).", "HSE06 relaxation and single point, in our DFT code, 2 runs (176 atoms): 499 to 706 s each on 16 vCPUs (AMD EPYC).", "the whole cell's rough r²SCAN force constants, by finite differences, in our DFT code, 4 runs (176 atoms): 210 to 263 s each on one H100.", "single points in HSE06, DD-PBE0, HISS, with the search for lower states, in our DFT code (176 atoms): 66 s on one H100.", "HSE06 relaxation and single point, in our DFT code (176 atoms): 32 s on one H100."]}